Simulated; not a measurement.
{"property": "segregation of a dopant, solute or vacancy to a planar fault", "host": "Hf", "host_structure": "hcp", "fault": "I2 stacking fault on (0 0 0 1)", "guest": "interstitial He", "series": ["Interstitials at the I2 stacking fault on (0 0 0 1) in hcp Hf"], "definition": "A segregation energy is that of the cell with the guest at a site, less that with it at the reference, 11.4 Å from the fault's middle. A negative one means that the fault binds the guest.", "method": "r²SCAN, with plane waves and PAW, in a fixed periodic cell of 120 sites, in which the faults lie 25 Å apart and the guest 11.1 Å from its images. The learned potential PET-MAD, which knows no charge, relaxed 11 starts, in the empty spheres near the fault and far from it. r²SCAN relaxed every atom from 6 starts, among them the potential's lowest forms, keeping each start's symmetry. The plane waves faded out smoothly about a cutoff of 330 eV, with Gaussian smearing of 0.2 eV, and energies are taken to zero width. It was relaxed on 3×3×1 k-points, and its energy is on 6×6×2. The DFT code's search for lower electronic states ran on each final structure, on the coarser mesh, and included magnetic ones. PBEsol and RPBE repeated the main sites as single points on r²SCAN's structures, at 300 and 300 eV. The structures were scaled by 0.989 for PBEsol and 1.012 for RPBE, which brings the pure host to that functional's own volume. There is no spin–orbit coupling, and no vibration or temperature. Neighbours are listed out to 3.81 Å, or to 1.22 times the nearest one's distance if that is more.", "known_errors": "These segregation energies haven't been checked against measurements. Wider or longer cells, or denser k-meshes, moved the energies of ten substitutional solutes in nonmagnetic elemental metals by 0.005 eV (5%) on average, and at most by 0.02. Larger cells weren't tried in compounds. A search with three times the starts and no symmetry changed one of 13 cases drawn at random, none of them an interstitial, by over 0.01 eV. That was Ni in TiN, by 0.06, which can leave its site in several directions. A metal's expansion is an estimate, corrected by the finer mesh's stress and a guessed stiffness, and can differ by 0.05 Å from its relaxed structure's.", "segregation_energy_on_the_lowest_site_found_in_the_fault's_own_layers_eV": {"r2SCAN": -0.376, "PBEsol": -0.304, "RPBE": -0.324}, "agreement": "The methods agree on the sign. They span 0.072, or 22% of their mean size.", "sites": [{"height_ang": -0.64, "segregation_energy_eV": {"r2SCAN": -0.376, "PBEsol": -0.304, "RPBE": -0.324}, "r2SCAN": {"neighbours_ang": "1 Hf at 2.144, 3 Hf at 2.163, 3 Hf at 3.690, 4 Hf at 3.725, 2 Hf at 3.729, 3 Hf at 3.740", "segregation_on_the_coarser_mesh_eV": -0.354}}, {"height_ang": -1.89, "segregation_energy_eV": {"r2SCAN": -0.263}, "r2SCAN": {"neighbours_ang": "4 Hf at 2.149, 3 Hf at 3.678, 3 Hf at 3.727, 6 Hf at 3.742", "segregation_on_the_coarser_mesh_eV": -0.24}}, {"height_ang": 3.01, "segregation_energy_eV": {"r2SCAN": 0.205}, "r2SCAN": {"neighbours_ang": "1 Hf at 1.983, 3 Hf at 2.205, 1 Hf at 3.324, 6 Hf at 3.640, 3 Hf at 3.754", "segregation_on_the_coarser_mesh_eV": 0.204}}, {"height_ang": -3.65, "segregation_energy_eV": {"r2SCAN": -0.13}, "r2SCAN": {"neighbours_ang": "3 Hf at 2.020, 3 Hf at 3.094, 3 Hf at 3.309, 3 Hf at 3.679", "segregation_on_the_coarser_mesh_eV": -0.116}}, {"height_ang": 9.68, "segregation_energy_eV": {"r2SCAN": 0.437}, "r2SCAN": {"neighbours_ang": "1 Hf at 1.971, 3 Hf at 2.194, 1 Hf at 3.290, 4 Hf at 3.635, 2 Hf at 3.639, 3 Hf at 3.751", "segregation_on_the_coarser_mesh_eV": 0.431}}, {"height_ang": 11.4, "role": "the reference", "stands_at_eV": 0.0, "r2SCAN": {"neighbours_ang": "3 Hf at 1.998, 3 Hf at 3.169, 3 Hf at 3.181, 3 Hf at 3.680"}}], "relaxation_volume_at_the_reference_from_the_cell's_pressure_r2SCAN_ang3": 7.1, "clean_fault_r2SCAN": {"energy_mJ_per_m2": 346, "expansion_along_the_normal_ang": 0.1, "volume_for_each_site_ang3": 22.45}, "perfect_crystal_r2SCAN": {"space_group": "P6_3/mmc (194)", "unstrained_cell_to_which_the_indices_refer": {"a_ang": 3.198, "b_ang": 3.198, "c_ang": 5.047, "alpha": 90.0, "beta": 90.0, "gamma": 120.0}, "bulk_modulus_at_fixed_shape_and_sites_GPa": 110}, "structures_r2SCAN": {"about": "The atoms are those nearest the guest, in Å from it, with z along the fault's normal.", "cell_ang": [[9.596, -5.54, 0.0], [0.0, 11.08, 0.0], [-1.599, -0.923, 25.337]], "at_a_height_of_-0.64_ang": ["He 0.000 0.000 0.000", "Hf 0.004 0.002 2.144", "Hf -1.764 -1.018 -0.727", "Hf 0.001 2.037 -0.727", "Hf 1.765 -1.018 -0.727", "Hf 0.002 -1.850 -3.192", "Hf -1.601 0.927 -3.192", "Hf 1.607 0.928 -3.193", "Hf -1.599 -2.760 1.920", "Hf -3.190 -0.005 1.920", "Hf 1.606 -2.761 1.921", "Hf -1.588 2.772 1.921", "Hf 1.594 2.771 1.920", "Hf 3.196 -0.005 1.920", "Hf 0.000 -3.682 -0.655", "Hf -3.189 1.841 -0.655", "Hf 3.190 1.842 -0.655", "Hf 0.001 -1.877 4.489", "Hf -1.625 0.939 4.489", "Hf 1.628 0.940 4.488", "Hf -3.227 -1.863 -3.215", "Hf 3.232 -1.863 -3.214", "Hf 0.002 3.731 -3.214", "Hf 4.805 -0.943 -0.656", "Hf -1.584 4.633 -0.656", "Hf 1.586 4.633 -0.656", "Hf 3.221 -3.688 -0.656"], "at_the_reference": ["He 0.000 0.000 0.000", "Hf -0.001 -1.998 0.016", "Hf -1.731 0.998 0.016", "Hf 1.731 0.999 0.016", "Hf 1.611 -0.933 -2.563", "Hf -0.002 1.862 -2.563", "Hf -1.617 -0.933 -2.563", "Hf -0.002 1.861 2.579", "Hf 1.611 -0.932 2.579", "Hf -1.615 -0.933 2.579", "Hf 3.186 -1.840 0.013", "Hf 0.000 3.679 0.013", "Hf -3.187 -1.840 0.013", "Hf 3.213 1.855 -2.534", "Hf -0.002 -3.715 -2.534", "Hf -3.219 1.856 -2.534", "Hf 3.216 1.857 2.554", "Hf -0.002 -3.717 2.554", "Hf -3.220 1.857 2.554", "Hf 1.591 -4.637 0.014", "Hf -3.220 3.697 0.014", "Hf -0.001 -1.849 -5.045", "Hf -1.602 0.924 -5.045", "Hf 1.601 0.924 -5.046", "Hf 1.601 0.924 5.072", "Hf 0.000 -1.849 5.072", "Hf -1.601 0.924 5.072", "Hf 4.793 -0.922 -2.520", "Hf 1.598 4.611 -2.520", "Hf 3.192 -3.694 -2.519"]}, "run_times": ["r²SCAN relaxation of the perfect crystal, in the DFT code (2 atoms): 20 s on 8 vCPUs (AMD EPYC).", "r²SCAN relaxation of a fault, with single points of it and of the perfect crystal, in the DFT code (10 atoms): 717 s on 16 vCPUs (Intel Xeon).", "a search of a guest's sites and forms on the learned potential PET-MAD (120 atoms): 54 s on 16 vCPUs (AMD EPYC).", "r²SCAN runs of the wide cell without a guest, in the DFT code, 2 runs (120 atoms): 402 to 1,050 s each on 16 vCPUs (Intel Xeon).", "r²SCAN relaxation and single point of a guest at one site, in the DFT code, 6 runs (121 atoms): 1,721 to 3,955 s each on 16 vCPUs (AMD EPYC).", "PBEsol search for the perfect crystal's volume, in the DFT code (2 atoms): 12 s on 8 vCPUs (Intel Xeon).", "PBEsol single points on r²SCAN's structures, in the DFT code, 2 runs (121 atoms): 1,468 to 1,520 s each on 16 vCPUs (AMD EPYC 9755).", "RPBE search for the perfect crystal's volume, in the DFT code (2 atoms): 15 s on 8 vCPUs (Intel Xeon).", "RPBE single points on r²SCAN's structures, in the DFT code, 2 runs (121 atoms): 1,287 to 2,200 s each on 16 vCPUs (AMD EPYC 9755, Intel Xeon 6975P-C)."]}